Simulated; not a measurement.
{"property": "how strain changes a point defect's energies", "host": "zinc-blende GaP", "formula": "GaP", "defect": "Si on a site of Ga paired with a vacancy of P", "symbol": "Si_Ga–v_P", "method": "Plane-wave PAW DFT, in a supercell of 256 sites with one k-point away from Γ, Gaussian smearing of 0.01 eV and no symmetry, at 0 K and without vibrations, dispersion or spin–orbit coupling. Each charge starts from its own lowest site, structure and spin, which a search of many sites, rebonded shapes and random moves had found in r²SCAN and HSE06, without strain and with an older build. Other low shapes or spins were tried again here, and any that came lower was taken. HSE06 relaxed the atoms to 0.005 eV/Å without strain, and to 0.01 at each strain of the series. DD-r²SCAN and r²SCAN each moved the atoms again, without strain. Each method has its own lattice and elastic constants, and its cutoff's middle is 390 eV in HSE06, 450 eV in DD-r²SCAN and 450 eV in r²SCAN. DD-r²SCAN is a dielectric-dependent global hybrid on r²SCAN, whose 10.7% of exact exchange is the inverse of r²SCAN's optical permittivity. G₀W₀ gives only the slope of the host's gap, on r²SCAN's orbitals and lattice and among 6×6×6 k-points. Each relaxed cell was searched for lower electronic states. A strained one starts from the unstrained structure and magnetic order, so another form may come lower under strain. Dipoles come from the stress less the perfect supercell's, averaged over the defect's own symmetry. Charged formation energies have Kumagai and Oba's correction, with r²SCAN's static permittivity and its slope in the strain. Their dipoles take the band edge's own slope, in place of the program's estimated offset.", "known_error": "Against measurements, and as a share of their mean size, HSE06 missed the volumes of 12 dopants in Si, Ge, GaAs and diamond by 20% on average, the pressure shifts of 16 levels in Si, Ge, GaAs and InP by 19%, and the traceless dipoles of 6 defects in Si and diamond by 26%, with every clear sign right. Most of those levels' shifts are largely the band's own. No other host was checked, and so no oxide or nitride.", "definitions": "Strain and stress are positive in tension. The conventional cell's a lies along x and its b in the plane of x and y, and tensors are listed as xx, yy, zz, yz, xz and xy. The elastic dipole is minus the formation energy's slope in the strain, with the atoms' chemical potentials fixed. The relaxation volume is that energy's slope in the pressure, where 1 Å³ is 6.24 meV/GPa. It's the crystal's change of volume at a fixed number of sites. An atom's listed neighbours are only its nearest, and may leave out bonds that are over about a tenth longer. So these volumes and the series leave out the new site that a vacancy's atom may take elsewhere, which its formation volume and enthalpy would include. A charged defect's values depend on where its electrons go, and have the Fermi level tied to the valence band's top unless they name the conduction band. Where a strain splits either edge, dipoles and slopes take its mean, while the series takes the highest valence state and the lowest conduction one. Under biaxial strain the crystal is a film on the named plane with a free face, and under uniaxial stress a bar along the named direction with free sides, both by linear elasticity. Slopes are for the printed orientation under each equivalent plane or direction. The series takes at each sign the one that lowers the energy most, as if the defect could turn. Each charge is oriented and turned by itself, so the difference of two charges' printed slopes needn't be a level's.", "notes": ["At the charge +2: In the search this pair lay above its separated parts at every Fermi level, so it isn't bound, and would last only while they can't move.", "By the search it can also take the charge -1, at which it wasn't strained.", "At a biaxial strain of -2% in HSE06, the charge 0 may have changed its form, as an atom moved 0.69 Å."], "host_crystal": {"space_group": "F-43m", "a_b_c_Å": {"HSE06": [5.465, 5.465, 5.465], "DD-r²SCAN": [5.444, 5.444, 5.444], "r²SCAN": [5.452, 5.452, 5.452]}, "volume_per_atom_Å3": {"HSE06": 20.4, "DD-r²SCAN": 20.17, "r²SCAN": 20.26}, "bulk_modulus_GPa": {"HSE06": 88, "DD-r²SCAN": 91, "r²SCAN": 88}, "elastic_constants_in_HSE06_GPa": {"C11": 142, "C12": 61, "C44": 72}, "band_gap_eV": {"HSE06": 2.27, "DD-r²SCAN": 2.35, "r²SCAN": 1.85}, "gap_under_pressure_meV_per_GPa": {"HSE06": -20.1, "DD-r²SCAN": -17.8, "r²SCAN": -19.1, "G₀W₀": -13.3}, "dipole_to_add_per_unit_charge_for_the_conduction_band_in_HSE06_eV": [-1.8, -1.8, -1.8, 0.0, 0.0, 0.0]}, "states": [{"charge": 2, "net_spin_μB": 0, "structure_in_HSE06": {"point_group_within_0.04_Å": "3m", "in_words": "One Si has 3 P at 2.33 Å, and lies 0.26 Å from a site of Ga, which in the perfect crystal has 4 neighbours at a mean 2.37 Å. A site of P, which in the perfect crystal has 4 neighbours at a mean 2.37 Å, is empty, with 1 Si at 2.10 Å and 3 Ga at 2.73 Å from its middle. The host's other largest moves are Ga by 0.36 Å, Ga by 0.36 Å and Ga by 0.36 Å.", "nearest_atoms_Å": ["Si -0.61 0.61 -0.61", "P -2.05 -0.52 -2.05", "P 0.52 2.05 -2.05", "P -2.05 2.05 0.52", "Ga -0.99 -2.17 2.17", "Ga 2.17 0.99 2.17", "Ga 2.17 -2.17 -0.99"]}, "Bader_charges_and_volumes_in_HSE06": "Si +1.07 e and 23.3 Å³; the perfect host's Ga +0.97 e and 14.6 Å³; the perfect host's P -0.97 e and 26.2 Å³", "elastic_dipole_eV": {"HSE06": [1.2, 1.2, 1.2, -0.3, 0.3, -0.3], "DD-r²SCAN": [0.9, 0.9, 0.9, -0.3, 0.3, -0.3], "r²SCAN": [0.9, 0.9, 0.9, -0.3, 0.3, -0.3]}, "relaxation_volume_Å3": {"HSE06": 2.2, "DD-r²SCAN": 1.7, "r²SCAN": 1.6}, "relaxation_volume_with_the_Fermi_level_at_the_conduction_band_Å3": {"HSE06": -4.2, "DD-r²SCAN": -4.0, "r²SCAN": -4.5}, "slopes_of_the_formation_energy": {"meV_per_%_of_biaxial_strain": {"(0 0 1), (0 1 0), (1 0 0)": {"HSE06": -14, "DD-r²SCAN": -11, "r²SCAN": -10}}, "meV_per_%_of_strain_under_uniaxial_stress": {"[1 1 0], [1 0 -1], [0 1 1]": {"HSE06": -3, "DD-r²SCAN": -2, "r²SCAN": -2}, "[1 -1 0], [0 1 -1], [1 0 1]": {"HSE06": -10, "DD-r²SCAN": -8, "r²SCAN": -8}}}}, {"charge": 0, "net_spin_μB": 0, "structure_in_HSE06": {"point_group_within_0.04_Å": "m", "in_words": "One Si has 3 P at 2.32 to 2.36 Å, and lies 0.20 Å from a site of Ga, which in the perfect crystal has 4 neighbours at a mean 2.37 Å. A site of P, which in the perfect crystal has 4 neighbours at a mean 2.37 Å, is empty, with 2 Ga at 1.97 Å, 1 Si at 2.19 Å and 1 Ga at 2.69 Å from its middle. The host's other largest moves are Ga by 0.55 Å, Ga by 0.55 Å and Ga by 0.33 Å.", "nearest_atoms_Å": ["Si -0.67 -0.61 0.61", "Ga 2.06 1.62 0.33", "Ga 2.06 -0.33 -1.62", "P -2.07 0.50 2.10", "P -2.07 -2.10 -0.50", "P 0.54 -2.04 2.04", "Ga -0.91 2.16 -2.16"]}, "Bader_charges_and_volumes_in_HSE06": "Si +1.05 e and 19.4 Å³", "elastic_dipole_eV": {"HSE06": [-2.7, -10.9, -10.9, -7.5, -3.4, 3.4], "DD-r²SCAN": [-2.4, -11.1, -11.1, -7.5, -3.5, 3.5], "r²SCAN": [-2.3, -10.8, -10.8, -7.2, -3.4, 3.4]}, "relaxation_volume_Å3": {"HSE06": -14.9, "DD-r²SCAN": -14.4, "r²SCAN": -14.5}, "slopes_of_the_formation_energy": {"meV_per_%_of_biaxial_strain": {"(0 0 1), (0 1 0)": {"HSE06": 42, "DD-r²SCAN": 40, "r²SCAN": 39}, "(1 0 0)": {"HSE06": 195, "DD-r²SCAN": 202, "r²SCAN": 196}}, "meV_per_%_of_strain_under_uniaxial_stress": {"[1 1 0], [1 0 -1]": {"HSE06": -14, "DD-r²SCAN": -16, "r²SCAN": -15}, "[1 -1 0], [1 0 1]": {"HSE06": 55, "DD-r²SCAN": 55, "r²SCAN": 54}, "[0 1 1]": {"HSE06": 172, "DD-r²SCAN": 176, "r²SCAN": 170}, "[0 1 -1]": {"HSE06": 19, "DD-r²SCAN": 22, "r²SCAN": 23}}}}], "levels": [{"transition": "(+2/0)", "above_the_valence_band_eV": {"HSE06": 0.86, "DD-r²SCAN": 0.85, "r²SCAN": 0.57}, "growth_of_its_distance_from_the_valence_band_meV_per_GPa": {"HSE06": -53, "DD-r²SCAN": -50, "r²SCAN": -50}, "growth_of_its_distance_from_the_conduction_band_meV_per_GPa": {"HSE06": 33, "DD-r²SCAN": 32, "r²SCAN": 31}}], "agreement_of_the_methods": "Each of the defect's volumes and slopes has 3 methods. Of the 13 that aren't close to zero, they agree on every sign, and their range is a median 7% of the largest size. They agree on the order of the charges' volumes.", "series_in_HSE06": {"hydrostatic_pressure": {"volume_change_%": [-1.5, 0.0, 1.5], "pressure_GPa": [1.36, 0.0, -1.27], "band_gap_eV": [2.246, 2.271, 2.295], "charge_+2": {"change_in_formation_energy_meV": [9, 0, -24], "the_same_at_the_conduction_band_meV": [-41, 0, 24], "mean_distance_from_Si_to_its_3_nearest_P_Å": [2.323, 2.333, 2.343], "mean_distance_from_an_empty_site_of_P_to_its_neighbours_Å": [2.528, 2.573, 2.616]}, "charge_0": {"change_in_formation_energy_meV": [-132, 0, 113], "mean_distance_from_Si_to_its_3_nearest_P_Å": [2.325, 2.336, 2.347], "mean_distance_from_an_empty_site_of_P_to_its_neighbours_Å": [2.169, 2.202, 2.233]}, "(+2/0)_above_the_valence_band_eV": [0.794, 0.865, 0.933]}, "biaxial_strain_on_(0 0 1)_unless_another_is_named": {"strain_%": [-2.0, -1.0, 0.0, 1.0, 2.0], "stress_GPa": [-3.21, -1.55, 0.0, 1.46, 2.82], "volume_change_per_unit_strain": 1.14, "band_gap_eV": [2.046, 2.16, 2.271, 2.114, 1.959], "rise_of_the_valence_top_beyond_its_mean_slope_meV": [81, 38, 0, 71, 139], "what_spin–orbit_coupling_would_add_to_that_rise_meV": [0, 0, 0, -18, -24], "charge_+2": {"change_in_formation_energy_meV": [127, 76, 0, 116, 201], "the_same_at_the_conduction_band_meV": [-323, -145, 0, -198, -423], "mean_distance_from_Si_to_its_3_nearest_P_Å": [2.317, 2.326, 2.333, 2.341, 2.35], "mean_distance_from_an_empty_site_of_P_to_its_neighbours_Å": [2.498, 2.541, 2.573, 2.606, 2.638]}, "charge_0": {"plane": ["(1 0 0)", "(1 0 0)", null, "(0 0 1)", "(0 0 1)"], "change_in_formation_energy_meV": [-560, -221, 0, 32, 47], "mean_distance_from_Si_to_its_3_nearest_P_Å": [2.322, 2.33, 2.336, 2.346, 2.355], "mean_distance_from_an_empty_site_of_P_to_its_neighbours_Å": [2.062, 2.171, 2.202, 2.227, 2.252]}, "(+2/0)_above_the_valence_band_eV": [0.521, 0.716, 0.865, 0.823, 0.788]}, "uniaxial_stress_along_[1 1 0]_unless_another_is_named": {"strain_%": [-1.0, 0.0, 1.0], "stress_GPa": [-1.5, 0.0, 1.44], "volume_change_per_unit_strain": 0.56, "band_gap_eV": [2.175, 2.271, 2.183], "rise_of_the_valence_top_beyond_its_mean_slope_meV": [60, 0, 34], "what_spin–orbit_coupling_would_add_to_that_rise_meV": [-17, 0, -6], "charge_+2": {"direction": ["[1 1 0]", null, "[1 -1 0]"], "change_in_formation_energy_meV": [118, 0, 50], "the_same_at_the_conduction_band_meV": [-74, 0, -126], "mean_distance_from_Si_to_its_3_nearest_P_Å": [2.327, 2.333, 2.335], "mean_distance_from_an_empty_site_of_P_to_its_neighbours_Å": [2.559, 2.573, 2.591]}, "charge_0": {"direction": ["[0 1 1]", null, "[1 1 0]"], "change_in_formation_energy_meV": [-178, 0, -19], "mean_distance_from_Si_to_its_3_nearest_P_Å": [2.33, 2.336, 2.338], "mean_distance_from_an_empty_site_of_P_to_its_neighbours_Å": [2.199, 2.202, 2.211]}, "(+2/0)_above_the_valence_band_eV": [0.717, 0.865, 0.83]}}, "run_times": ["r²SCAN relaxation and search for lower states of the perfect supercell, in the DFT code (256 atoms): 176 s on 32 vCPUs (AMD EPYC).", "r²SCAN relaxation, in the DFT code, 4 runs (255 atoms): 126 to 522 s each on 16 vCPUs (AMD EPYC, Intel Xeon).", "HSE06 relaxation and search for lower states of the perfect supercell, in the DFT code (256 atoms): 56 s on one H200.", "HSE06 relaxation and search for lower states, in the DFT code, 3 runs (255 atoms): 57 to 87 s each on one H100.", "HSE06 relaxations and searches for lower states under strain of the perfect supercell, in the DFT code, 5 runs (256 atoms): 94 to 171 s each on one H200.", "HSE06 relaxations and searches for lower states under strain of the perfect supercell, in the DFT code (256 atoms): 179 s on one H100.", "HSE06 relaxations and searches for lower states under strain, in the DFT code, 2 runs (255 atoms): 409 to 448 s each on one H100.", "DD-r²SCAN relaxation and search for lower states of the perfect supercell, in the DFT code (256 atoms): 72 s on one H100.", "DD-r²SCAN relaxation and search for lower states, in the DFT code, 2 runs (255 atoms): 80 to 83 s each on one H100.", "r²SCAN relaxation and search for lower states, in the DFT code, 2 runs (255 atoms): 162 to 188 s each on 32 vCPUs (AMD EPYC)."]}